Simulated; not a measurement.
{"series": "Solutes and the host's own atoms diffusing along the Σ3 (110) twist boundary of W (bcc)", "what_changes": "the moving element", "about": "These values are gathered from the members' own records, and the series may have further members that aren't given here. A pair of members is compared in the methods that have both. The methods disagree on it if two put it in opposite orders, each by more than any stated margin, and it's otherwise too close to tell if one is within that margin. Signs are counted likewise. A percentage is null where the mean size is within the margin. Agreement between methods doesn't show that they're right.", "quantities": [{"quantity": "activation energy in the easiest direction, in eV", "methods_and_checks": ["r²SCAN forms and saddles in the DFT code, from a learned potential's search, with the other methods as single points on those structures, scaled to their own lattices. They're at 0 K, with one defect in a small periodic cell. Each activation energy counts from the lowest state in its own cell, so a boundary that binds the mover can have a higher one than the crystal and still carry more. H, B, C, N and O were made to travel only as interstitials. This sort missed its lab check, of activation energies in metals. Differences between guests in one metal were off by 0.41 eV, or 148% of their measured size. Differences between metals' self-diffusion were off by 0.50 eV, or 54% of their measured size. Most guests' measurements are of the triple product, which includes segregation, and were compared with the route's top over the guest in the perfect crystal. The median of three of our higher-energy boundaries stood for a polycrystal. Each was taken in its easiest direction, though a real polycrystal needs the harder ones too."], "members": [{"member": "H", "r²SCAN": 0.48, "PBEsol": 0.5, "RPBE": 0.45}, {"member": "B", "note": "For B as an interstitial, at the boundary: at its highest point along [1-12] the two sides have sheared by 0.5 Å, which one defect couldn't do to a wide boundary, so that barrier may depend on the cell's width.", "r²SCAN": 2.04, "PBEsol": 1.95, "RPBE": 1.9}, {"member": "C", "note": "For C as an interstitial, at the boundary: at its highest point along [1-12] the two sides have sheared by 0.4 Å, which one defect couldn't do to a wide boundary, so that barrier may depend on the cell's width.", "r²SCAN": 2.19, "PBEsol": 2.17, "RPBE": 2.05}, {"member": "N", "r²SCAN": 1.81, "PBEsol": 1.78, "RPBE": 1.6}, {"member": "O", "r²SCAN": 1.01, "PBEsol": 0.98, "RPBE": 0.87}, {"member": "F", "r²SCAN": 1.05, "PBEsol": 1.15, "RPBE": 1.26}, {"member": "Si", "r²SCAN": 4.51, "PBEsol": 4.41, "RPBE": 4.13}, {"member": "Cl", "r²SCAN": 3.44, "PBEsol": 3.5, "RPBE": 3.36}, {"member": "Ti", "r²SCAN": 4.46, "PBEsol": 4.4, "RPBE": 4.09}, {"member": "W's own atoms", "r²SCAN": 4.48, "PBEsol": 4.33, "RPBE": 4.08}], "agreement": {"margin": 0.05, "all methods": {"on_each_member's_sign": {"agree": 10, "disagree": 0}, "on_each_pair's_order": {"agree": 41, "disagree": 0, "too_close_to_tell": 4}}, "PBEsol against r²SCAN": {"on_each_member's_sign": {"agree": 10, "disagree": 0}, "on_each_pair's_order": {"agree": 41, "disagree": 0, "too_close_to_tell": 4}, "mean_difference": -0.03, "mean_absolute_difference_as_percent_of_the_mean_size": 2.6, "mean_absolute_difference_in_changes_between_members_as_percent_of_their_mean_size": 4.9}, "RPBE against r²SCAN": {"on_each_member's_sign": {"agree": 10, "disagree": 0}, "on_each_pair's_order": {"agree": 41, "disagree": 0, "too_close_to_tell": 4}, "mean_difference": -0.168, "mean_absolute_difference_as_percent_of_the_mean_size": 8.2, "mean_absolute_difference_in_changes_between_members_as_percent_of_their_mean_size": 11.6}}}, {"quantity": "segregation energy of the lowest state, in eV (negative where it's bound)", "methods_and_checks": ["r²SCAN forms and saddles in the DFT code, from a learned potential's search, with the other methods as single points on those structures, scaled to their own lattices. They're at 0 K, with one defect in a small periodic cell. Each activation energy counts from the lowest state in its own cell, so a boundary that binds the mover can have a higher one than the crystal and still carry more. H, B, C, N and O were made to travel only as interstitials. This sort missed its lab check, of activation energies in metals. Differences between guests in one metal were off by 0.41 eV, or 148% of their measured size. Differences between metals' self-diffusion were off by 0.50 eV, or 54% of their measured size. Most guests' measurements are of the triple product, which includes segregation, and were compared with the route's top over the guest in the perfect crystal. The median of three of our higher-energy boundaries stood for a polycrystal. Each was taken in its easiest direction, though a real polycrystal needs the harder ones too."], "members": [{"member": "H", "r²SCAN": -0.65, "PBEsol": -0.67, "RPBE": -0.61}, {"member": "B", "note": "For B as an interstitial, at the boundary: at its highest point along [1-12] the two sides have sheared by 0.5 Å, which one defect couldn't do to a wide boundary, so that barrier may depend on the cell's width.", "r²SCAN": -1.65, "PBEsol": -1.58, "RPBE": -1.5}, {"member": "C", "note": "For C as an interstitial, at the boundary: at its highest point along [1-12] the two sides have sheared by 0.4 Å, which one defect couldn't do to a wide boundary, so that barrier may depend on the cell's width.", "r²SCAN": -1.62, "PBEsol": -1.57, "RPBE": -1.48}, {"member": "N", "r²SCAN": -1.71, "PBEsol": -1.67, "RPBE": -1.56}, {"member": "O", "r²SCAN": -1.62, "PBEsol": -1.52, "RPBE": -1.4}, {"member": "F", "r²SCAN": -1.1, "PBEsol": -1.01, "RPBE": -1.02}, {"member": "Si", "r²SCAN": -0.34, "PBEsol": -0.27, "RPBE": -0.31}, {"member": "Cl", "r²SCAN": -0.78, "PBEsol": -0.62, "RPBE": -0.68}, {"member": "Ti", "r²SCAN": 0.17, "PBEsol": 0.16, "RPBE": 0.16}], "agreement": {"margin": 0.05, "all methods": {"on_each_member's_sign": {"agree": 9, "disagree": 0}, "on_each_pair's_order": {"agree": 32, "disagree": 0, "too_close_to_tell": 4}}, "PBEsol against r²SCAN": {"on_each_member's_sign": {"agree": 9, "disagree": 0}, "on_each_pair's_order": {"agree": 32, "disagree": 0, "too_close_to_tell": 4}, "mean_difference": 0.0611, "mean_absolute_difference_as_percent_of_the_mean_size": 6.3, "mean_absolute_difference_in_changes_between_members_as_percent_of_their_mean_size": 8.2}, "RPBE against r²SCAN": {"on_each_member's_sign": {"agree": 9, "disagree": 0}, "on_each_pair's_order": {"agree": 33, "disagree": 0, "too_close_to_tell": 3}, "mean_difference": 0.1, "mean_absolute_difference_as_percent_of_the_mean_size": 9.5, "mean_absolute_difference_in_changes_between_members_as_percent_of_their_mean_size": 11.0}}}, {"quantity": "activation energy in the easiest direction less the perfect crystal's, in eV", "methods_and_checks": ["r²SCAN forms and saddles in the DFT code, from a learned potential's search, with the other methods as single points on those structures, scaled to their own lattices. They're at 0 K, with one defect in a small periodic cell. Each activation energy counts from the lowest state in its own cell, so a boundary that binds the mover can have a higher one than the crystal and still carry more. H, B, C, N and O were made to travel only as interstitials. This sort missed its lab check, of activation energies in metals. Differences between guests in one metal were off by 0.41 eV, or 148% of their measured size. Differences between metals' self-diffusion were off by 0.50 eV, or 54% of their measured size. Most guests' measurements are of the triple product, which includes segregation, and were compared with the route's top over the guest in the perfect crystal. The median of three of our higher-energy boundaries stood for a polycrystal. Each was taken in its easiest direction, though a real polycrystal needs the harder ones too."], "members": [{"member": "H", "r²SCAN": 0.27, "PBEsol": 0.3, "RPBE": 0.25}, {"member": "B", "note": "For B as an interstitial, at the boundary: at its highest point along [1-12] the two sides have sheared by 0.5 Å, which one defect couldn't do to a wide boundary, so that barrier may depend on the cell's width.", "r²SCAN": 0.35, "PBEsol": 0.35, "RPBE": 0.33}, {"member": "C", "note": "For C as an interstitial, at the boundary: at its highest point along [1-12] the two sides have sheared by 0.4 Å, which one defect couldn't do to a wide boundary, so that barrier may depend on the cell's width.", "r²SCAN": 0.59, "PBEsol": 0.61, "RPBE": 0.58}, {"member": "N", "r²SCAN": 0.98, "PBEsol": 1.02, "RPBE": 0.92}, {"member": "O", "r²SCAN": 0.84, "PBEsol": 0.78, "RPBE": 0.66}, {"member": "F", "r²SCAN": 0.09, "PBEsol": 0.1, "RPBE": 0.12}, {"member": "Si", "r²SCAN": -0.74, "PBEsol": -0.57, "RPBE": -0.56}, {"member": "Cl", "r²SCAN": -0.54, "PBEsol": -0.53, "RPBE": -0.51}, {"member": "Ti", "r²SCAN": -1.11, "PBEsol": -0.89, "RPBE": -0.89}, {"member": "W's own atoms", "r²SCAN": -1.01, "PBEsol": -0.82, "RPBE": -0.8}], "agreement": {"margin": 0.05, "all methods": {"on_each_member's_sign": {"agree": 10, "disagree": 0}, "on_each_pair's_order": {"agree": 43, "disagree": 0, "too_close_to_tell": 2}}, "PBEsol against r²SCAN": {"on_each_member's_sign": {"agree": 10, "disagree": 0}, "on_each_pair's_order": {"agree": 43, "disagree": 0, "too_close_to_tell": 2}, "mean_difference": 0.063, "mean_absolute_difference_as_percent_of_the_mean_size": 11.5, "mean_absolute_difference_in_changes_between_members_as_percent_of_their_mean_size": 11.5}, "RPBE against r²SCAN": {"on_each_member's_sign": {"agree": 10, "disagree": 0}, "on_each_pair's_order": {"agree": 44, "disagree": 0, "too_close_to_tell": 1}, "mean_difference": 0.038, "mean_absolute_difference_as_percent_of_the_mean_size": 14.7, "mean_absolute_difference_in_changes_between_members_as_percent_of_their_mean_size": 16.2}}}, {"quantity": "activation energy of that mover's dilute flux in the easiest direction less the perfect crystal's, in eV (with the segregation energy counted)", "methods_and_checks": ["r²SCAN forms and saddles in the DFT code, from a learned potential's search, with the other methods as single points on those structures, scaled to their own lattices. They're at 0 K, with one defect in a small periodic cell. Each activation energy counts from the lowest state in its own cell, so a boundary that binds the mover can have a higher one than the crystal and still carry more. H, B, C, N and O were made to travel only as interstitials. This sort missed its lab check, of activation energies in metals. Differences between guests in one metal were off by 0.41 eV, or 148% of their measured size. Differences between metals' self-diffusion were off by 0.50 eV, or 54% of their measured size. Most guests' measurements are of the triple product, which includes segregation, and were compared with the route's top over the guest in the perfect crystal. The median of three of our higher-energy boundaries stood for a polycrystal. Each was taken in its easiest direction, though a real polycrystal needs the harder ones too."], "members": [{"member": "H", "r²SCAN": -0.38, "PBEsol": -0.37, "RPBE": -0.36}, {"member": "B", "note": "For B as an interstitial, at the boundary: at its highest point along [1-12] the two sides have sheared by 0.5 Å, which one defect couldn't do to a wide boundary, so that barrier may depend on the cell's width.", "r²SCAN": -1.3, "PBEsol": -1.23, "RPBE": -1.17}, {"member": "C", "note": "For C as an interstitial, at the boundary: at its highest point along [1-12] the two sides have sheared by 0.4 Å, which one defect couldn't do to a wide boundary, so that barrier may depend on the cell's width.", "r²SCAN": -1.03, "PBEsol": -0.96, "RPBE": -0.9}, {"member": "N", "r²SCAN": -0.73, "PBEsol": -0.66, "RPBE": -0.64}, {"member": "O", "r²SCAN": -0.78, "PBEsol": -0.75, "RPBE": -0.74}, {"member": "F", "r²SCAN": -1.01, "PBEsol": -0.91, "RPBE": -0.9}, {"member": "Si", "r²SCAN": -1.09, "PBEsol": -0.84, "RPBE": -0.87}, {"member": "Cl", "r²SCAN": -1.32, "PBEsol": -1.15, "RPBE": -1.19}, {"member": "Ti", "r²SCAN": -0.95, "PBEsol": -0.73, "RPBE": -0.72}], "agreement": {"margin": 0.05, "all methods": {"on_each_member's_sign": {"agree": 9, "disagree": 0}, "on_each_pair's_order": {"agree": 30, "disagree": 2, "too_close_to_tell": 4}}, "PBEsol against r²SCAN": {"on_each_member's_sign": {"agree": 9, "disagree": 0}, "on_each_pair's_order": {"agree": 30, "disagree": 2, "too_close_to_tell": 4}, "mean_difference": 0.11, "mean_absolute_difference_as_percent_of_the_mean_size": 11.5, "mean_absolute_difference_in_changes_between_members_as_percent_of_their_mean_size": 28.5}, "RPBE against r²SCAN": {"on_each_member's_sign": {"agree": 9, "disagree": 0}, "on_each_pair's_order": {"agree": 30, "disagree": 0, "too_close_to_tell": 6}, "mean_difference": 0.122, "mean_absolute_difference_as_percent_of_the_mean_size": 12.8, "mean_absolute_difference_in_changes_between_members_as_percent_of_their_mean_size": 24.0}}}]}